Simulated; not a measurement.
{"material": "P-6m2 NbN(10-10) on Fm-3m HfO₂(111)", "family": "metals on semiconductors and insulators", "design": {"substrate": "HfO2 Fm-3m", "film": "NbN P-6m2", "fit": 1}, "method": "One abrupt interface between two stoichiometric slabs in vacuum, at 0 K, with the film strained to the substrate. Indices are on the axes of each space group's standard setting. Each crystal was relaxed beforehand in r²SCAN+rVV10 in VASP. The learned potential PET-MAD ranked its faces and endings, and with D3 chose the arrangement, and but for magnetic metals and some other magnets set the film's thinning and inner displacements and each slab's far face, which DFT holds as they are. r²SCAN+rVV10 in our DFT code (PAW, 480 eV, dipole correction) relaxed up to 6 Å on each side of the interface, and the same atoms of each slab alone, for up to three pairs of endings. The values are those of the pair with the highest work of separation less the cost of its two cuts, which is the potential's less what the bare slabs gain in DFT. Band edges are those of the unstrained bulk crystals in HSE06, plus any spin–orbit shift from r²SCAN in VASP, lined up by the atoms' potentials in each slab's middle, and followed to the interface along any field there.", "check_against_measurements": {"summary": "The barriers were compared with published measurements on 249 pairs, whatever face was measured and with a pair's two barriers related by its measured gap, and were 0.45 eV off for electrons and 0.53 for holes (root mean square), with the largest misses on wide gaps. Their differences between two substrates under one metal beat predicting none, though for electrons only narrowly without the gaps of over 5 eV, but those between two metals on one substrate didn't: they were 0.44 eV off against 0.38, though 70% of those measured at 0.2 eV or more had the right sign. The works were compared with those of 62 pairs, mostly from liquid drops on ceramics or glass and then raised by 28% (the median by which the solid metals' calculated surface energies exceed their liquids' measured surface tensions), and were 0.76 J/m² too high on average, most of all on nitrides, SiC and diamond, and their differences were worse than predicting none (1.04 against 0.54 J/m²). The dipole is unchecked. Where two metals' barriers were calculated to differ by 0.65 eV or more, the measured difference was typically a third of that, so a ranking of metals is the calculation's, and may not hold in real contacts. The 25 electron barriers that were calculated at 0.6 eV or less, with 1.5 eV or more for holes, were 0.5 eV too low on average. About a fifth of the library was added after this comparison: most of its magnets, ordered alloys and semimetals, every crystal of over 24 atoms, and those with Pr, Nd or a noble gas. Eleven electron barriers with those metals, seven of them Cr's, were then 0.77 eV off, or 0.43 without Cr on BN, which was 2.2 eV too low. Three more were stopped unfinished.", "properties": {"electron barrier": {"bar": "missed, with an error in a change of substrate of 0.63 eV, against a bar of 0.40 and 1.31 for predicting no change", "least_change_taken_as_resolved": "0.65 eV"}, "hole barrier": {"bar": "missed, with an error in a change of substrate of 0.80 eV, against a bar of 0.40 and 1.71 for predicting no change", "least_change_taken_as_resolved": "0.8 eV"}}, "failed": {"a barrier's change between two metals on one substrate": "an error of 0.44 eV, against a bar of 0.40 and 0.38 for predicting no change", "work of separation": "an error in a change of 1.04 J/m², against a bar of 0.45 and 0.54 for predicting no change"}}, "warnings": ["Nothing tests how far the two crystals would react in time, or whether this interface could be grown. Other faces, endings or oxygen contents can give very different values."], "caution": "Some of these results are doubtful; see the notes after them.", "substrate": {"formula": "HfO2", "space_group": "Fm-3m", "lattice_lengths_A": [5.038, 5.038, 5.038], "face": "(111)", "cells_in_the_ending": 1, "outer_planes_before_relaxing": "O, Hf at 0.7 Å, O at 1.5 Å, O at 2.9 Å", "on_the_relaxed_bare_face": "each element's outermost atom lies at a depth of 0.0 Å for O and 0.8 Å for Hf", "hse06_gap_eV": 5.43, "r2scan_rvv10_gap_without_spin_orbit_coupling_eV": 4.29, "spin_orbit_coupling_included": true, "bare_ionisation_energy_eV": 7.87, "bare_electron_affinity_eV": 2.44}, "film": {"formula": "NbN", "space_group": "P-6m2", "lattice_lengths_A": [2.948, 2.948, 2.873], "face": "(10-10)", "cells_in_the_ending": 1, "outer_planes_before_relaxing": "N, Nb at 0.9 Å, N at 2.6 Å", "on_the_relaxed_bare_face": "each element's outermost atom lies at a depth of 0.0 Å for N and 0.5 Å for Nb", "note": "The lattice lengths are the unstrained crystal's, and the bare levels the strained film's.", "bare_work_function_eV": 5.42}, "fit": "6 cells of NbN(10-10) on 5 of HfO₂(111), with [1-210] along [1-21], in 55.0 Å² and 165 atoms; the film is strained by +4.7% and +3.3% in the plane and −2.0% along its normal", "values": {"electron_barrier_eV": 2.93, "hole_barrier_eV": 2.5, "work_of_separation_J_per_m2": 1.69, "shortest_distance_across_A": 1.98, "interface_dipole_eV": 0.05}, "standard_errors": {}, "definitions": {"electron_barrier_eV": "The substrate's conduction edge less the Fermi level.", "hole_barrier_eV": "The Fermi level less the substrate's valence edge.", "work_of_separation_J_per_m2": "The energy to part the interface into two relaxed slabs, with the film still strained.", "shortest_distance_across_A": "The shortest distance between an atom of the substrate and one of the film.", "interface_dipole_eV": "How far joining raises the film's levels against the substrate's, from where a common vacuum level puts them."}, "search": ["the learned potential PET-MAD, with D3's dispersion, relaxed 32 placings, and has a work of separation of 1.80 J/m² for this one", "HfO₂ ends, before relaxing and in one cell of its face, in O, Hf at 0.7 Å, O at 1.5 Å, O at 2.9 Å", "NbN ends, before relaxing and in one cell of its face, in N, Nb at 0.9 Å, N at 2.6 Å"], "other_endings": [], "bonding": "shortest distance across 1.98 Å (Nb–O, the film's atom first); contacts within 1.17 times their covalent radii and 0.7 Å of both atoms' shortest: Nb–O 9.1 per nm² at 1.98–2.62 Å, N–Hf 7.3 per nm² at 2.29–2.41 Å", "structure": {"cell_A": [[0.0, 6.17, 0.0], [-8.906, -3.085, 0.0], [0.0, 0.0, 44.8]], "symbols": "O Hf O O Hf O O Hf O O Hf O O Hf O O Hf O O Hf O O Hf O O Hf O O Hf O O Hf O O Hf O O Hf O O Hf O O Hf O O Hf O O Hf O O Hf O O Hf O O Hf O O Hf O O Hf O O Hf O O Hf O O Hf O O Hf O O Hf O O Hf O O Hf O O Hf O O Hf O O Hf O O Hf O O Hf O O Hf O Nb N Nb N Nb N Nb N Nb N Nb N Nb N Nb N Nb N Nb N Nb N Nb N Nb N Nb N Nb N Nb N Nb N Nb N Nb N Nb N Nb N Nb N Nb N Nb N Nb N Nb N Nb N Nb N Nb N Nb N", "substrate_atoms": 105, "positions_from_the_learned_potential_A": [[-7.12, 2.06, 6.73], [-7.13, -0.01, 7.52], [-5.34, 1.03, 8.26], [-7.12, -0.0, 9.66], [-5.35, 1.03, 10.4], [-7.12, 2.06, 11.13], [-5.34, 1.03, 12.6], [-7.12, 2.06, 13.32], [-7.12, 0.0, 14.05], [-7.12, 2.06, 15.5], [-7.12, 0.0, 16.23], [-5.34, 1.03, 16.96], [-7.12, 0.0, 18.41], [-5.34, 1.03, 19.14], [-7.12, 2.06, 19.87], [-5.37, 1.04, 21.26], [-7.03, 2.09, 22.28], [-7.04, 0.2, 23.06], [-7.09, 2.8, 24.3], [-7.24, -0.39, 25.21], [-5.68, 0.94, 25.55], [-3.56, 2.06, 6.73], [-3.57, -0.01, 7.52], [-1.78, 1.03, 8.26], [-3.56, -0.0, 9.66], [-1.79, 1.03, 10.4], [-3.56, 2.06, 11.13], [-1.78, 1.03, 12.6], [-3.56, 2.06, 13.32], [-3.56, 0.0, 14.05], [-3.56, 2.06, 15.5], [-3.56, 0.0, 16.23], [-1.78, 1.03, 16.96], [-3.56, 0.0, 18.41], [-1.78, 1.03, 19.14], [-3.56, 2.06, 19.87], [-1.72, 1.06, 21.36], [-3.5, 2.05, 21.95], [-3.55, 0.14, 22.87], [-3.08, 1.64, 25.24], [-3.83, -0.23, 25.09], [-8.89, -1.61, 26.13], [-5.34, -1.03, 6.73], [-5.35, 3.08, 7.52], [-3.56, 4.11, 8.26], [-5.34, 3.08, 9.66], [-3.57, 4.11, 10.4], [-5.34, -1.03, 11.13], [-3.56, 4.11, 12.6], [-5.34, -1.03, 13.32], [-5.34, 3.09, 14.05], [-5.34, -1.03, 15.5], [-5.34, 3.09, 16.23], [-3.56, 4.11, 16.96], [-5.34, 3.09, 18.41], [-3.56, 4.11, 19.14], [-5.34, -1.03, 19.87], [-3.66, 4.15, 21.36], [-5.31, -0.84, 22.05], [-5.04, 2.53, 23.14], [-5.25, -1.29, 24.07], [-5.11, 2.89, 25.17], [-3.38, 4.09, 25.81], [-8.9, -1.03, 6.73], [-0.0, 6.16, 7.52], [-7.12, -2.06, 8.26], [-8.91, 3.08, 9.66], [-7.13, -2.06, 10.4], [-0.0, 2.06, 11.13], [-7.12, -2.06, 12.6], [0.0, 2.06, 13.32], [-0.0, 0.0, 14.05], [0.0, 2.06, 15.5], [-0.0, 0.0, 16.23], [-7.12, -2.06, 16.96], [-0.0, 0.0, 18.41], [-7.12, -2.06, 19.14], [0.0, 2.06, 19.87], [-7.02, -2.0, 21.53], [-8.85, -1.07, 22.01], [-0.04, 6.01, 22.75], [-0.08, 2.03, 24.02], [-0.05, 6.06, 24.92], [-6.16, -1.83, 26.15], [-1.78, 5.14, 6.73], [-1.78, 3.08, 7.52], [-8.9, 1.03, 8.26], [-1.78, 3.08, 9.66], [-0.01, 4.11, 10.4], [-1.78, 5.14, 11.13], [-0.0, 4.11, 12.6], [-1.78, 5.14, 13.32], [-1.78, 3.09, 14.05], [-1.78, 5.14, 15.5], [-1.78, 3.09, 16.23], [-0.0, 4.11, 16.96], [-1.78, 3.09, 18.41], [0.0, 4.11, 19.14], [-1.78, 5.14, 19.87], [-0.09, 3.98, 21.4], [-1.81, 5.1, 22.12], [-2.08, 3.14, 23.02], [-1.84, 5.25, 24.35], [-1.63, 3.1, 25.14], [-8.77, 1.05, 25.67], [-6.0, -1.84, 38.07], [-7.48, 2.79, 37.38], [-6.0, 2.79, 35.68], [-7.48, 1.25, 34.82], [-6.0, -1.83, 33.17], [-7.48, 2.79, 32.33], [-5.99, 2.78, 30.66], [-7.48, 1.25, 29.88], [-6.0, 1.24, 28.11], [-7.52, 2.72, 27.59], [-6.0, 1.25, 38.07], [-7.48, -0.29, 37.38], [-6.0, -0.29, 35.68], [-7.48, -1.83, 34.82], [-6.0, 1.25, 33.17], [-7.48, -0.29, 32.33], [-5.99, -0.29, 30.66], [-7.48, -1.84, 29.85], [-6.02, -1.86, 28.11], [-7.43, -0.21, 27.55], [-0.06, 1.25, 38.07], [-1.54, -0.29, 37.38], [-0.06, 5.88, 35.68], [-1.55, 4.34, 34.82], [-0.06, 1.25, 33.17], [-1.54, -0.29, 32.33], [-0.06, 5.87, 30.66], [-1.54, 4.35, 29.82], [-0.05, 4.35, 28.06], [-1.56, -0.29, 27.41], [-0.06, 4.33, 38.07], [-1.54, 2.79, 37.38], [-0.06, 2.79, 35.68], [-1.55, 1.25, 34.82], [-0.06, 4.34, 33.17], [-1.54, 2.79, 32.33], [-0.06, 2.8, 30.65], [-1.55, 1.25, 29.83], [-0.06, 1.26, 28.1], [-1.61, 2.85, 27.46], [-3.03, 1.25, 38.07], [-4.51, -0.29, 37.38], [-3.03, -0.29, 35.68], [-4.51, 4.34, 34.82], [-3.03, 1.25, 33.17], [-4.51, -0.29, 32.33], [-3.03, -0.29, 30.64], [-4.5, 4.34, 29.83], [-3.04, 4.33, 28.05], [-4.38, -0.23, 27.45], [-3.03, 4.33, 38.07], [-4.51, 2.79, 37.38], [-3.03, 2.79, 35.68], [-4.51, 1.25, 34.82], [-3.03, 4.34, 33.17], [-4.51, 2.79, 32.33], [-3.03, 2.8, 30.64], [-4.51, 1.24, 29.85], [-3.03, 1.26, 28.09], [-4.58, 2.71, 27.51]], "relaxed_positions_A": [[-7.12, 2.06, 6.73], [-7.13, -0.01, 7.52], [-5.34, 1.03, 8.26], [-7.12, -0.0, 9.66], [-5.35, 1.03, 10.4], [-7.12, 2.06, 11.13], [-5.34, 1.03, 12.6], [-7.12, 2.06, 13.32], [-7.12, 0.0, 14.05], [-7.12, 2.06, 15.5], [-7.12, 0.0, 16.23], [-5.34, 1.03, 16.96], [-7.12, 0.0, 18.41], [-5.34, 1.03, 19.14], [-7.12, 2.06, 19.87], [-5.38, 1.05, 21.26], [-7.0, 2.1, 22.32], [-7.04, 0.2, 23.06], [-7.09, 2.83, 24.31], [-7.25, -0.4, 25.23], [-5.7, 0.93, 25.55], [-3.56, 2.06, 6.73], [-3.57, -0.01, 7.52], [-1.78, 1.03, 8.26], [-3.56, -0.0, 9.66], [-1.79, 1.03, 10.4], [-3.56, 2.06, 11.13], [-1.78, 1.03, 12.6], [-3.56, 2.06, 13.32], [-3.56, 0.0, 14.05], [-3.56, 2.06, 15.5], [-3.56, 0.0, 16.23], [-1.78, 1.03, 16.96], [-3.56, 0.0, 18.41], [-1.78, 1.03, 19.14], [-3.56, 2.06, 19.87], [-1.71, 1.06, 21.34], [-3.48, 2.06, 21.96], [-3.55, 0.13, 22.84], [-3.08, 1.61, 25.27], [-3.86, -0.25, 25.14], [-8.91, -1.62, 26.13], [-5.34, -1.03, 6.73], [-5.35, 3.08, 7.52], [-3.56, 4.11, 8.26], [-5.34, 3.08, 9.66], [-3.57, 4.11, 10.4], [-5.34, -1.03, 11.13], [-3.56, 4.11, 12.6], [-5.34, -1.03, 13.32], [-5.34, 3.09, 14.05], [-5.34, -1.03, 15.5], [-5.34, 3.09, 16.23], [-3.56, 4.11, 16.96], [-5.34, 3.09, 18.41], [-3.56, 4.11, 19.14], [-5.34, -1.03, 19.87], [-3.66, 4.14, 21.35], [-5.3, -0.82, 22.06], [-5.03, 2.5, 23.16], [-5.23, -1.31, 24.06], [-5.1, 2.88, 25.2], [-3.36, 4.08, 25.83], [-8.9, -1.03, 6.73], [-0.0, 6.16, 7.52], [-7.12, -2.06, 8.26], [-8.91, 3.08, 9.66], [-7.13, -2.06, 10.4], [-0.0, 2.06, 11.13], [-7.12, -2.06, 12.6], [0.0, 2.06, 13.32], [0.0, 0.0, 14.05], [0.0, 2.06, 15.5], [0.0, 0.0, 16.23], [-7.12, -2.06, 16.96], [0.0, 0.0, 18.41], [-7.12, -2.06, 19.14], [0.0, 2.06, 19.87], [-7.02, -2.0, 21.52], [-8.86, -1.06, 22.02], [-0.03, 5.99, 22.75], [-0.08, 2.02, 24.02], [-0.06, 6.06, 24.91], [-6.12, -1.82, 26.16], [-1.78, 5.14, 6.73], [-1.78, 3.08, 7.52], [-8.9, 1.03, 8.26], [-1.78, 3.08, 9.66], [-0.01, 4.11, 10.4], [-1.78, 5.14, 11.13], [0.0, 4.11, 12.6], [-1.78, 5.14, 13.32], [-1.78, 3.09, 14.05], [-1.78, 5.14, 15.5], [-1.78, 3.09, 16.23], [0.0, 4.11, 16.96], [-1.78, 3.09, 18.41], [0.0, 4.11, 19.14], [-1.78, 5.14, 19.87], [-0.1, 3.97, 21.38], [-1.82, 5.09, 22.16], [-2.07, 3.13, 23.02], [-1.85, 5.26, 24.35], [-1.61, 3.07, 25.2], [-8.76, 1.05, 25.68], [-5.99, -1.84, 38.09], [-7.47, 2.79, 37.4], [-5.99, 2.79, 35.69], [-7.48, 1.25, 34.84], [-5.99, -1.84, 33.18], [-7.47, 2.79, 32.35], [-5.99, 2.79, 30.69], [-7.47, 1.24, 29.89], [-6.0, 1.26, 28.13], [-7.5, 2.73, 27.65], [-5.99, 1.25, 38.09], [-7.47, -0.3, 37.4], [-5.99, -0.29, 35.69], [-7.48, -1.84, 34.84], [-5.99, 1.25, 33.18], [-7.47, -0.29, 32.35], [-5.99, -0.29, 30.68], [-7.47, -1.83, 29.87], [-6.01, -1.85, 28.14], [-7.43, -0.21, 27.58], [-0.05, 1.25, 38.09], [-1.54, -0.3, 37.4], [-0.05, 5.88, 35.69], [-1.54, 4.33, 34.84], [-0.05, 1.25, 33.18], [-1.54, -0.29, 32.35], [-0.05, 5.87, 30.68], [-1.53, 4.34, 29.84], [-0.03, 4.35, 28.09], [-1.55, -0.29, 27.49], [-0.05, 4.33, 38.09], [-1.54, 2.79, 37.4], [-0.05, 2.79, 35.69], [-1.54, 1.25, 34.84], [-0.05, 4.33, 33.18], [-1.54, 2.79, 32.35], [-0.05, 2.79, 30.68], [-1.54, 1.26, 29.84], [-0.06, 1.26, 28.12], [-1.61, 2.85, 27.48], [-3.02, 1.25, 38.09], [-4.5, -0.3, 37.4], [-3.02, -0.29, 35.69], [-4.51, 4.33, 34.84], [-3.02, 1.25, 33.18], [-4.5, -0.29, 32.35], [-3.02, -0.29, 30.67], [-4.49, 4.34, 29.83], [-3.02, 4.34, 28.08], [-4.37, -0.24, 27.48], [-3.02, 4.33, 38.09], [-4.5, 2.79, 37.4], [-3.02, 2.79, 35.69], [-4.51, 1.25, 34.84], [-3.02, 4.33, 33.18], [-4.5, 2.79, 32.35], [-3.02, 2.8, 30.67], [-4.5, 1.24, 29.86], [-3.03, 1.26, 28.11], [-4.58, 2.7, 27.54]], "largest_force_eV_per_A": 0.068}, "notes_on_the_results": {"known_limit": "Against measurements of liquid metals on crystals with a gap, this method's works of separation did worse than predicting no change. They are those of ideal, clean faces, and can be many times the measured ones, above all on diamond, SiC and nitrides. Our DFT code often warns that a k-mesh, which is shifted off Γ, lacks the crystal's symmetry. For 107 bulk crystals with that warning, the HSE06 gaps were within 0.1 eV of VASP's. Its effect on the slabs is untested. ", "warnings": ["The joined cell has rearranged, moving an atom of O in HfO₂ by 1.9 Å, and another search could end elsewhere."]}, "run_times": ["structure search with the learned potential PET-MAD and D3 (165 atoms): 592 s on 16 vCPUs (AMD EPYC).", "r²SCAN+rVV10 potentials and edges of a bulk crystal in our DFT code (3 atoms): 7 s on 16 vCPUs (Intel Xeon).", "HSE06 band edges of a bulk crystal in our DFT code (3 atoms): 8 s on 16 vCPUs (Intel Xeon).", "r²SCAN+rVV10 relaxation of a slab in our DFT code, 3 runs (60 to 165 atoms): 58 to 2,754 s each on 16 vCPUs (AMD EPYC, Intel Xeon).", "r²SCAN+rVV10 single point of a slab in our DFT code, 3 runs (60 to 165 atoms): 24 to 592 s each on 16 vCPUs (AMD EPYC, Intel Xeon)."]}